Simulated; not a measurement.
{"property": "ideal tensile strength", "host": "Ni3Al", "host_structure": "L1₂", "load": "tension along [1 1 1]", "series": ["Ideal strengths of L1₂ Ni3Al", "The ideal strength of L1₂ crystals in tension along [1 1 1]"], "definition": "The crystal is stretched along [1 1 1], which is z, with its atoms and the other five stresses relaxed. The x axis is along [1 -1 0]. The ideal strength is the first peak of the true stress against the engineering strain, along a path that keeps the cell's periodicity and the symmetry that the load leaves. It is an upper bound for a crystal with no defects, and real ones usually fail far below it.", "method": "PBEsol, r²SCAN and RPBE each relaxed the crystal and followed its own path, in VASP 6.6.1 (a patched build), in a cell of 4 atoms with 3,456 k-points and Methfessel–Paxton smearing of 0.2 eV. All values are from plane waves to 600 eV and the PAW datasets Ni_sv_GW and Al. Stresses were corrected for the basis's Pulay stress. An optimiser of ours relaxed whatever the load's symmetry leaves free, until what was left should change the stress by about 1% or 0.02 GPa, though a point, even the peak, can be some 6% high where the crystal is about to give way. The highest point was then nudged, within that symmetry, and relaxed again more tightly. A fall of under 2% or 0.12 GPa isn't counted as a peak. The peak is the highest calculated point, so its strain can be off by half a step, and its stress can be about 2% low. The runs had collinear spin, from a ferromagnetic start. PBEsol's path was tested near its highest stress, and further back if it was unstable there. The test took the phonons by finite displacements (Phonopy), at the 8 wavevectors of a supercell of 32 atoms with 216 k-points, and long waves in every direction from the elastic constants under that stress. It misses instabilities at other wavevectors, and any that has healed by that strain. Wavevectors are in the conventional cell's reciprocal vectors. A long wave's stiffness isn't given where a phonon at Γ is imaginary. There is no spin–orbit coupling, zero-point motion or temperature.", "known_errors": "On the cases calculated so far, the main method missed its check against published measurements, most of them taken from abstracts or at second hand: the limit in tension should be at least the strength of the best whiskers, nanowires and sheets, and was 2.4 times that at the median of 31 axes. But it was over 10% below in 5, mostly fcc metals along [1 1 0], whose measurements are themselves doubtful. Over all, the order was right in 84% of the pairs whose measurements differ by over 30%. In a sample of cases, a finer k-mesh with less smearing moved most peaks by under 1%, but several metals' by up to 7%. Where a curve pauses, the mesh can also decide whether that pause counts as the first peak, and so change the value severalfold. Single points in a second code, our DFT code, on the same structures gave most peak stresses within 2%, and all over 1 GPa within 6%. A metal's first slope is less certain than its peak. r²SCAN overstates ferromagnetic metals' moments, so PBEsol is the main method here.", "peak_stress_GPa": {"PBEsol": 36.8, "r2SCAN": 35.6, "RPBE": 29.9}, "agreement": "The methods span 6.9 GPa, or 20% of their mean size.", "strain_at_the_peak_percent": {"PBEsol": 25.0, "r2SCAN": 22.5, "RPBE": 25.0}, "how_the_path_ends": {"PBEsol, r2SCAN and RPBE": "The stress passes through a smooth peak."}, "earlier_instability": "In PBEsol the path becomes unstable at about 12.0% strain and 28.8 GPa, which is 78% of its highest stress, by a soft phonon at q = (0.5, 0.5, 0.5). Beyond that the crystal would leave this path. It may fail there, or turn into a less symmetric form that carries more, which wasn't followed.", "peak_stress_over_modulus_under_this_load_PBEsol": 0.105, "unstrained_crystal": {"space_group": "Pm-3m (221)", "conventional_cell_to_which_the_indices_refer": {"PBEsol": {"a_ang": 3.522}, "r2SCAN": {"a_ang": 3.524}, "RPBE": {"a_ang": 3.598}}, "modulus_under_this_load_from_the_elastic_constants_PBEsol_GPa": 351, "the_same_from_a_parabola_through_the_path's_first_three_points_PBEsol_GPa": 355, "structure_PBEsol": {"cell_ang": [[2.49, 1.437, 2.033], [-2.49, 1.437, 2.033], [0.0, -2.875, 2.033]], "atoms_ang": ["Ni -1.245 -0.719 2.033", "Ni 1.245 -0.719 2.033", "Ni 0.000 1.437 2.033", "Al 0.000 0.000 0.000"]}}, "path_PBEsol": {"columns": ["strain_percent", "stress_GPa", "energy_meV_per_atom", "volume_change_percent", "strain_along_x_percent", "strain_along_y_percent", "the_Ni–Ni_bond_that_stretches_most_ang", "moment_muB_per_cell"], "rows": ["0.0 | 0.05 | 0.0 | 0.0 | 0.0 | 0.0 | 2.49 | 0.72", "1.0 | 3.5 | 1.3 | 0.6 | -0.2 | -0.2 | 2.505 | 0.73", "2.5 | 8.29 | 7.4 | 1.5 | -0.5 | -0.5 | 2.528 | 0.72", "5.0 | 15.4 | 27.5 | 3.2 | -0.9 | -0.9 | 2.567 | 0.71", "7.5 | 21.2 | 58.3 | 4.8 | -1.2 | -1.2 | 2.607 | 0.68", "10.0 | 25.9 | 97.7 | 6.6 | -1.6 | -1.6 | 2.647 | 0.64", "12.5 | 29.5 | 143.6 | 8.5 | -1.8 | -1.8 | 2.688 | 0.59", "15.0 | 32.3 | 194.6 | 10.3 | -2.0 | -2.0 | 2.73 | 0.54", "17.5 | 34.4 | 249.2 | 12.2 | -2.3 | -2.3 | 2.772 | 0.49", "20.0 | 35.8 | 306.3 | 14.2 | -2.5 | -2.5 | 2.814 | 0.46", "22.5 | 36.5 | 365.1 | 16.2 | -2.6 | -2.6 | 2.857 | 0.45", "25.0 | 36.8 | 424.5 | 18.3 | -2.7 | -2.7 | 2.901 | 0.47", "27.5 | 36.6 | 483.9 | 20.3 | -2.9 | -2.9 | 2.945 | 0.51", "30.0 | 36.0 | 542.4 | 22.3 | -3.0 | -3.0 | 2.989 | 0.57"]}, "tests_of_stability_PBEsol": {"columns": ["strain_percent", "lowest_phonon", "stiffness_of_the_softest_long_wave_GPa"], "rows": ["7.5 | 2.93 THz at q = (0.5, 0.5, 0.5) | 27.6", "10.0 | 1.90 THz at q = (0.5, 0.5, 0.5) | 17.8", "12.5 | 0.93i THz at q = (0.5, 0.5, 0.5) | 8.6", "20.0 | 3.43i THz at q = (0.5, 0.5, 0.5) | –"]}, "path_r2SCAN_strain_percent_and_stress_GPa": "0.0 0.01; 1.0 3.6; 2.5 8.6; 5.0 16.0; 7.5 22.0; 10.0 26.9; 12.5 30.6; 15.0 33.2; 17.5 34.7; 20.0 35.4; 22.5 35.6; 25.0 35.2; 27.5 34.4", "path_RPBE_strain_percent_and_stress_GPa": "0.0 -0.02; 1.0 2.91; 2.5 6.95; 5.0 12.9; 7.5 17.7; 10.0 21.6; 12.5 24.6; 15.0 26.8; 17.5 28.3; 20.0 29.3; 22.5 29.9; 25.0 29.9; 27.5 29.5; 30.0 28.9", "at_the_highest_stress_PBEsol": {"space_group": "R-3m (166)", "stresses_xx_yy_zz_yz_xz_xy_GPa_tension_positive": [0.01, 0.01, 36.8, 0.0, 0.0, 0.0], "bonds_in_the_cell_with_their_lengths_unstrained_and_here_ang": ["6 Ni–Ni: 2.49 to 2.90", "6 Ni–Al: 2.49 to 2.90", "6 Ni–Ni: 2.49 to 2.42", "6 Ni–Al: 2.49 to 2.42"], "structure": {"cell_ang": [[2.422, 1.398, 2.542], [-2.422, 1.398, 2.542], [0.0, -2.796, 2.542]], "atoms_ang": ["Ni -1.211 -0.699 2.542", "Ni 1.211 -0.699 2.542", "Ni 0.000 1.398 2.542", "Al 0.000 0.000 0.000"]}}, "run_times": ["PBEsol relaxation of the crystal, in VASP (4 atoms): 224 s on 16 vCPUs (AMD EPYC).", "PBEsol relaxations along the path, in VASP, 2 runs (4 atoms): 773 to 1,246 s each on 16 vCPUs (AMD EPYC).", "PBEsol phonons and stiffness of the unstrained crystal, in VASP (32 atoms): 4,349 s on 32 vCPUs (Intel Xeon).", "PBEsol phonons and stiffness of the strained crystal, in VASP, 4 runs (32 atoms): 13,500 to 20,182 s each on 32 vCPUs (AMD EPYC).", "r²SCAN relaxation of the crystal, in VASP (4 atoms): 189 s on 16 vCPUs (Intel Xeon).", "r²SCAN relaxations along the path, in VASP, 4 runs (4 atoms): 924 to 1,426 s each on 16 vCPUs (AMD EPYC).", "RPBE relaxation of the crystal, in VASP (4 atoms): 126 s on 16 vCPUs (AMD EPYC).", "RPBE relaxations along the path, in VASP, 2 runs (4 atoms): 592 to 1,208 s each on 16 vCPUs (AMD EPYC)."]}